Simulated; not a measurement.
{"material": "Pca2₁ CoAsS(010) on P4/nmm WO₃(001)", "family": "junctions of semiconductors and insulators", "design": {"substrate": "WO3", "film": "CoAsS", "fit": 1}, "method": "One abrupt interface between two stoichiometric slabs in vacuum, at 0 K, with the film strained to the substrate. Indices are on the axes of each space group's standard setting. Each crystal was relaxed beforehand in r²SCAN+rVV10 in VASP. The learned potential PET-MAD ranked its faces and endings, and with D3 chose the arrangement, and but for magnetic metals and some other magnets set the film's thinning and inner displacements and each slab's far face, which DFT holds as they are. r²SCAN+rVV10 in our DFT code (PAW, 480 eV, dipole correction) relaxed up to 6 Å on each side of the interface, and the same atoms of each slab alone, for up to three pairs of endings. The values are those of the pair with the highest work of separation less the cost of its two cuts, which is the potential's less what the bare slabs gain in DFT. Band edges are those of the unstrained bulk crystals in HSE06, plus any spin–orbit shift from r²SCAN in VASP, lined up by the atoms' potentials in each slab's middle, and followed to the interface along any field there.", "check_against_measurements": {"summary": "The valence offsets were compared with published measurements on 103 pairs, whatever face was measured, and the conduction offsets on 40, many of them derived from measured gaps. They were 0.91 and 0.93 eV off (root mean square). Half of the valence offsets were within 0.38 eV, but 19 missed by over 1 eV, and the worst by 3.9 eV. Sorted afterwards, those with a face that is said to be made neutral by a partly filled plane, or with a warning of a field, did no better than predicting no change, and those with a gap of over 6 eV were about 1.2 eV off. The work and the dipole are unchecked. About a fifth of the library was added after this comparison: most of its magnets, ordered alloys and semimetals, every crystal of over 24 atoms, and those with Pr, Nd or a noble gas.", "properties": {"valence offset": {"bar": "missed, with a mean error in a change of 0.92 eV, against a bar of 0.35 and 1.76 for predicting no change", "least_change_taken_as_resolved": "0.95 eV"}, "conduction offset": {"bar": "missed, with a mean error in a change of 0.70 eV, against a bar of 0.35 and 1.42 for predicting no change", "least_change_taken_as_resolved": "0.95 eV"}}}, "warnings": ["Nothing tests how far the two crystals would react in time, or whether this interface could be grown. Other faces, endings or oxygen contents can give very different values."], "caution": "Some of these results are doubtful; see the notes after them.", "substrate": {"formula": "WO3", "space_group": "P4/nmm", "lattice_lengths_A": [5.302, 5.302, 3.92], "face": "(001)", "cells_in_the_ending": 1, "outer_planes_before_relaxing": "O, WO₄ at 2.0 Å, W at 2.3 Å (the cut goes through a plane of O₂, and leaves it partly filled, with O)", "on_the_relaxed_bare_face": "each element's outermost atom lies at a depth of 0.0 Å for O and 1.7 Å for W", "hse06_gap_eV": 1.66, "r2scan_rvv10_gap_without_spin_orbit_coupling_eV": 0.94, "spin_orbit_coupling_included": true, "bare_ionisation_energy_eV": 8.55, "bare_electron_affinity_eV": 6.88}, "film": {"formula": "CoAsS", "space_group": "Pca2_1", "lattice_lengths_A": [5.544, 5.55, 5.539], "face": "(010)", "cells_in_the_ending": 1, "outer_planes_before_relaxing": "S₂, Co₂ at 0.6 Å, As₂ at 1.3 Å, As₂ at 2.8 Å", "on_the_relaxed_bare_face": "each element's outermost atom lies at a depth of 0.0 Å for S, 0.8 Å for Co and 1.4 Å for As", "note": "The lattice lengths are the unstrained crystal's, and the bare levels the strained film's.", "hse06_gap_eV": 1.78, "r2scan_rvv10_gap_without_spin_orbit_coupling_eV": 1.12, "spin_orbit_coupling_included": true, "bare_ionisation_energy_eV": 6.13, "bare_electron_affinity_eV": 4.35}, "fit": "1 cell of CoAsS(010) on 1 of WO₃(001), with [100] along [100], in 28.1 Å² and 96 atoms; the film is strained by −4.3% and −4.4% in the plane and +1.6% along its normal", "values": {"valence_offset_eV": 1.76, "conduction_offset_eV": 1.88, "work_of_separation_J_per_m2": 0.77, "shortest_distance_across_A": 1.92, "interface_dipole_eV": -0.66, "alignment": "a broken gap (type III), with the lower conduction edge in WO₃ and the higher valence edge in CoAsS"}, "standard_errors": {"valence_offset_eV": 0.2, "conduction_offset_eV": 0.2, "interface_dipole_eV": 0.2}, "definitions": {"valence_offset_eV": "The film's valence edge less the substrate's.", "conduction_offset_eV": "The film's conduction edge less the substrate's.", "work_of_separation_J_per_m2": "The energy to part the interface into two relaxed slabs, with the film still strained.", "shortest_distance_across_A": "The shortest distance between an atom of the substrate and one of the film.", "interface_dipole_eV": "How far joining raises the film's levels against the substrate's, from where a common vacuum level puts them.", "standard_errors": "Rough allowances for tied endings, a field in a slab, charge in r²SCAN's bands or a semimetal's gap on the k-mesh. They aren't statistical, and leave out the method's own error."}, "search": ["the learned potential PET-MAD, with D3's dispersion, relaxed 32 placings, and has a work of separation of 0.89 J/m² for this one", "WO₃ ends, before relaxing and in one cell of its face, in O, WO₄ at 2.0 Å, W at 2.3 Å (the cut goes through a plane of O₂, and leaves it partly filled, with O)", "CoAsS ends, before relaxing and in one cell of its face, in S₂, Co₂ at 0.6 Å, As₂ at 1.3 Å, As₂ at 2.8 Å"], "other_endings": [], "bonding": "shortest distance across 1.92 Å (Co–O, the film's atom first); contacts within 1.17 times their covalent radii and 0.7 Å of both atoms' shortest: Co–O 3.6 per nm² at 1.92 Å", "structure": {"cell_A": [[5.302, 0.0, 0.0], [0.0, 5.302, 0.0], [0.0, 0.0, 60.48]], "symbols": "O W O O O O W O O W O O O O W O O W O O O O W O O W O O O O W O O W O O O O W O O W O O O O W O S S Co Co As As As As Co Co S S S S Co Co As As As As Co Co S S S S Co Co As As As As Co Co S S S S Co Co As As As As Co Co S S", "substrate_atoms": 48, "positions_from_the_learned_potential_A": [[5.3, 2.65, 7.17], [0.01, 2.65, 8.85], [3.95, 1.3, 9.13], [1.35, 1.3, 9.12], [1.35, 4.01, 9.12], [3.94, 4.0, 9.12], [2.66, 0.0, 9.54], [5.3, 2.66, 11.17], [2.65, 5.3, 11.26], [0.0, 2.65, 12.93], [3.98, 1.33, 13.18], [1.33, 1.33, 13.18], [1.33, 3.98, 13.18], [3.98, 3.98, 13.18], [2.65, 0.0, 13.44], [0.0, 2.65, 15.09], [2.65, 0.0, 15.19], [0.0, 2.65, 16.85], [3.98, 1.33, 17.1], [1.33, 1.33, 17.1], [1.33, 3.98, 17.1], [3.98, 3.98, 17.1], [2.65, 0.0, 17.36], [0.0, 2.65, 19.02], [2.65, 0.0, 19.11], [0.0, 2.65, 20.77], [3.98, 1.33, 21.02], [1.33, 1.33, 21.02], [1.33, 3.98, 21.02], [3.98, 3.98, 21.02], [2.65, 0.0, 21.28], [0.0, 2.65, 22.94], [2.65, 0.0, 23.03], [0.0, 2.65, 24.69], [3.98, 1.33, 24.95], [1.33, 1.33, 24.95], [1.33, 3.98, 24.95], [3.98, 3.98, 24.95], [2.66, 5.3, 25.26], [5.23, 2.66, 26.96], [2.68, 5.3, 27.02], [0.01, 2.64, 28.67], [3.99, 1.35, 29.15], [1.3, 1.34, 29.01], [1.3, 3.97, 29.03], [3.99, 3.95, 29.16], [2.66, 5.29, 29.31], [2.51, 0.03, 31.04], [3.96, 2.39, 53.31], [2.54, 5.04, 53.31], [4.48, 0.44, 52.53], [2.02, 3.09, 52.53], [5.21, 3.7, 51.95], [1.29, 1.05, 51.94], [3.93, 1.03, 50.45], [2.56, 3.68, 50.45], [4.62, 3.05, 49.69], [1.87, 0.39, 49.69], [5.19, 5.05, 49.06], [1.3, 2.4, 49.06], [3.95, 2.4, 47.65], [2.54, 5.05, 47.64], [4.53, 0.39, 47.0], [1.96, 3.03, 47.0], [5.2, 3.66, 46.25], [1.29, 1.0, 46.25], [3.94, 1.0, 44.82], [2.55, 3.65, 44.82], [4.61, 3.03, 44.07], [1.88, 0.39, 44.07], [5.19, 5.05, 43.43], [1.3, 2.39, 43.43], [3.95, 2.4, 42.01], [2.54, 5.05, 42.0], [4.53, 0.39, 41.36], [1.96, 3.03, 41.36], [5.2, 3.66, 40.61], [1.29, 1.0, 40.61], [3.94, 1.0, 39.19], [2.55, 3.65, 39.18], [4.61, 3.03, 38.43], [1.88, 0.39, 38.43], [5.19, 5.05, 37.79], [1.3, 2.39, 37.79], [3.95, 2.4, 36.38], [2.54, 5.05, 36.36], [4.53, 0.39, 35.75], [1.97, 3.04, 35.74], [5.21, 3.67, 35.01], [1.29, 1.01, 34.96], [3.98, 1.04, 33.51], [2.57, 3.67, 33.5], [4.67, 3.08, 32.92], [1.89, 0.41, 32.82], [5.2, 5.02, 32.19], [1.28, 2.41, 32.14]], "relaxed_positions_A": [[5.3, 2.65, 7.17], [0.01, 2.65, 8.85], [3.95, 1.3, 9.13], [1.35, 1.3, 9.12], [1.35, 4.01, 9.12], [3.94, 4.0, 9.12], [2.66, 0.0, 9.54], [5.3, 2.66, 11.17], [2.65, 5.3, 11.26], [0.0, 2.65, 12.93], [3.98, 1.33, 13.18], [1.33, 1.33, 13.18], [1.33, 3.98, 13.18], [3.98, 3.98, 13.18], [2.65, 0.0, 13.44], [0.0, 2.65, 15.09], [2.65, 0.0, 15.19], [0.0, 2.65, 16.85], [3.98, 1.33, 17.1], [1.33, 1.33, 17.1], [1.33, 3.98, 17.1], [3.98, 3.98, 17.1], [2.65, 0.0, 17.36], [0.0, 2.65, 19.02], [2.65, 0.0, 19.11], [0.0, 2.65, 20.77], [3.98, 1.33, 21.02], [1.33, 1.33, 21.02], [1.33, 3.98, 21.02], [3.98, 3.98, 21.02], [2.65, 0.0, 21.28], [0.0, 2.65, 22.94], [2.65, 0.0, 23.03], [0.0, 2.65, 24.69], [3.98, 1.33, 24.95], [1.33, 1.33, 24.95], [1.33, 3.98, 24.95], [3.98, 3.98, 24.95], [2.66, 5.3, 25.22], [5.23, 2.66, 26.86], [2.69, 5.29, 26.98], [0.02, 2.63, 28.58], [4.01, 1.34, 29.03], [1.31, 1.32, 28.87], [1.32, 3.94, 28.91], [4.01, 3.94, 29.06], [2.68, 5.28, 29.18], [2.51, 0.04, 30.91], [3.91, 2.43, 53.18], [2.49, 5.08, 53.17], [4.43, 0.49, 52.39], [1.97, 3.14, 52.39], [5.16, 3.74, 51.81], [1.25, 1.09, 51.81], [3.89, 1.07, 50.31], [2.51, 3.72, 50.31], [4.57, 3.09, 49.55], [1.83, 0.44, 49.55], [5.14, 5.09, 48.93], [1.25, 2.44, 48.93], [3.91, 2.44, 47.51], [2.49, 5.09, 47.5], [4.48, 0.43, 46.86], [1.91, 3.07, 46.86], [5.15, 3.7, 46.11], [1.24, 1.05, 46.11], [3.89, 1.04, 44.69], [2.5, 3.7, 44.68], [4.56, 3.08, 43.93], [1.83, 0.43, 43.93], [5.14, 5.09, 43.29], [1.26, 2.44, 43.29], [3.91, 2.44, 41.87], [2.49, 5.09, 41.86], [4.48, 0.43, 41.23], [1.91, 3.07, 41.22], [5.15, 3.7, 40.47], [1.24, 1.05, 40.47], [3.89, 1.04, 39.05], [2.5, 3.7, 39.05], [4.56, 3.08, 38.29], [1.83, 0.43, 38.29], [5.14, 5.09, 37.65], [1.26, 2.44, 37.65], [3.9, 2.44, 36.24], [2.49, 5.09, 36.22], [4.48, 0.43, 35.6], [1.91, 3.08, 35.59], [5.15, 3.72, 34.88], [1.25, 1.05, 34.81], [3.95, 1.05, 33.38], [2.5, 3.68, 33.38], [4.63, 3.12, 32.8], [1.87, 0.44, 32.68], [5.17, 5.04, 32.04], [1.26, 2.43, 31.97]], "largest_force_eV_per_A": 0.049}, "notes_on_the_results": {"warnings": ["The slab of WO₃ carries a field, by which its levels are put 0.16 eV lower at the interface than in its middle. The values are less sure for that.", "WO₃'s bare levels, and so the dipole, are those of its partly filled plane, and may be far from a real surface's. So may the line-up, where the crystals hardly bond.", "In r²SCAN's narrower gaps the two crystals' bands overlap, so charge that passes between them may make the offsets too small."]}, "run_times": ["structure search with the learned potential PET-MAD and D3 (96 atoms): 226 s on 16 vCPUs (AMD EPYC).", "r²SCAN+rVV10 potentials and edges of a bulk crystal in our DFT code, 2 runs (8 to 12 atoms): 8 to 11 s each on 16 vCPUs (Intel Xeon).", "HSE06 band edges of a bulk crystal in our DFT code, 2 runs (8 to 12 atoms): 5 to 16 s each on 16 vCPUs (AMD EPYC).", "r²SCAN+rVV10 relaxation of a slab in our DFT code, 3 runs (48 to 96 atoms): 125 to 891 s each on 16 vCPUs (AMD EPYC, Intel Xeon).", "r²SCAN+rVV10 single point of a slab in our DFT code, 3 runs (48 to 96 atoms): 20 to 108 s each on 16 vCPUs (AMD EPYC, Intel Xeon)."]}